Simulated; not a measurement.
{"title": "Ordered monolayers of R–NH₂ (R = phenyl) on bare Re(0001)", "method": "Plane-wave PAW DFT in VASP 6.6.1, at 0 K with no vibrations. rev-vdW-DF2 relaxed the structures, and r²SCAN+rVV10, optB88-vdW and BEEF-vdW are single points on those. The three vdW-DFs use VASP's recommended PAW datasets at 500 eV, and r²SCAN+rVV10 harder ones at 600 eV. The single points have real-space projectors, a dipole correction and on a metal a finer mesh of k-points than the relaxations. Smearing is Gaussian, of 0.15 eV on a metal and otherwise 0.03, and energies are extrapolated to none. At each density, rigid molecules with extended chains were packed from random starts, the learned potential PET-MAD-S with D3 relaxed and varied the best of those, and DFT relaxed the lowest few. The free molecule is the lowest of up to four conformers, with its chain extended. Further searches started with a ring lying flat on the face, and at each density also with an upright molecule beside it. That one was free to leave the face.", "known_errors": "This kind of calculation missed our marks against measured monolayers, each of which was compared at its measured density, or else at the one with the lowest energy per molecule. For 33 layers the change of work function was off by 0.5 to 0.6 eV (69 to 87%, by the functional), mostly too negative, which is about as poor as guessing one value. Only 8 of those were measured from a clean face, and there rev-vdW-DF2 was off by 0.4 eV (56%). The tilts of 22 were off by 23° (109%), mostly too large. The thicknesses of 13 were off by 18%, and the densities of 18 by 19%, both mostly too small. The energies are unchecked. A second, harder search of 55 random layers found a packing over 0.1 eV lower for 3 of them, by up to 0.3 eV (16%). It moved their changes of work function, which depend strongly on the packing, by about 0.14 eV (12%) on average, and by up to 1.6 eV. Finer k-points moved 16 layers' energies by at most 0.02 eV (0.3% on average). The layer is a perfect crystal with at most three molecules in its cell, on a flat face. So small a cell can space the heads unevenly, which overstates a layer's crowding. A real layer has disordered chains, domains and pinholes, and may rebuild the face, as thiolates do on Cu, Ag and Au by binding adatoms. The search started from the stated form of the head, with acidic protons free to move, so another form may be lower. No barrier to forming the layer, or to its falling apart, was calculated. The energies leave out the entropy that a gas loses on binding, and any solvent, so they don't by themselves say which density forms. ", "face": {"name": "bare Re(0001)", "made": "The slab was cut from the bulk crystal, with 4 atomic layers. The lowest 2 are held at the bulk's places. It keeps the lattice constants of r²SCAN+rVV10, and was relaxed again in each layer's own cell."}, "molecule": {"formula": "C₆H₇N", "smiles": "Nc1ccccc1", "R": "phenyl"}, "equation": "R–NH₂ → RNH₂*", "notation": "* marks what is on the face, and a negative energy is downhill from the clean face and the gas. A tilt is from the face's normal, and the thickness runs from the clean face's highest atom to each molecule's highest, both other than H, and is averaged over the cell's molecules. The change of work function is that of the vacuum level over the face, against that under the slab.", "layers": [{"molecules_per_nm²": 5.08, "area_per_molecule_Å²": 19.7, "molecules_in_the_cell": 2, "k_points": "6×8", "energy_of_the_equation_per_molecule_eV": {"rev-vdW-DF2": -1.3, "r²SCAN+rVV10": -1.49, "optB88-vdW": -1.21, "BEEF-vdW": -0.57}, "energy_per_area_in_rev-vdW-DF2_eV_per_nm²": -6.6, "change_of_work_function_eV": {"rev-vdW-DF2": -2.93, "r²SCAN+rVV10": -3.07, "optB88-vdW": -2.89, "BEEF-vdW": -2.83}, "work_function_of_the_clean_slab_eV": {"rev-vdW-DF2": 5.28, "r²SCAN+rVV10": 5.18, "optB88-vdW": 5.25, "BEEF-vdW": 5.23}, "tilt_of_each_tail_degrees": [88, 63], "thickness_Å": 4.4, "each_molecule's_bonds_to_the_face_Å": ["C–Re 2.21, C–Re 2.26, C–Re 2.27, N–Re 2.29, C–Re 2.37, C–Re 2.48, C–Re 2.61, C–Re 2.62, C–Re 2.73, C–Re 2.77", "none"], "packings_relaxed_with_the_potential": 80, "DFT's_other_packings_above_it_eV_per_molecule": [0.34], "doubts": ["Some of these results are doubtful; see the notes after them."], "notes_on_the_results": {"doubts": ["Not every molecule has a bond to the face, going by distances.", "A ring has leant over, and binds the metal through its own carbons, so its values are unlike an upright layer's, which in BEEF-vdW is often the lower."]}}, {"molecules_per_nm²": 4.36, "area_per_molecule_Å²": 22.9, "molecules_in_the_cell": 2, "k_points": "7×7", "energy_of_the_equation_per_molecule_eV": {"rev-vdW-DF2": -1.55, "r²SCAN+rVV10": -1.75, "optB88-vdW": -1.44, "BEEF-vdW": -0.87}, "energy_per_area_in_rev-vdW-DF2_eV_per_nm²": -6.8, "change_of_work_function_eV": {"rev-vdW-DF2": -2.74, "r²SCAN+rVV10": -2.86, "optB88-vdW": -2.7, "BEEF-vdW": -2.62}, "work_function_of_the_clean_slab_eV": {"rev-vdW-DF2": 5.28, "r²SCAN+rVV10": 5.19, "optB88-vdW": 5.26, "BEEF-vdW": 5.25}, "tilt_of_each_tail_degrees": [90, 71], "thickness_Å": 4.2, "each_molecule's_bonds_to_the_face_Å": ["C–Re 2.18, C–Re 2.21, C–Re 2.23, N–Re 2.30, C–Re 2.46, C–Re 2.55, C–Re 2.57, C–Re 2.58, C–Re 2.64, C–Re 2.67, C–Re 2.70", "none"], "packings_relaxed_with_the_potential": 80, "doubts": ["Some of these results are doubtful; see the notes after them."], "notes_on_the_results": {"doubts": ["Not every molecule has a bond to the face, going by distances.", "A ring has leant over, and binds the metal through its own carbons, so its values are unlike an upright layer's, which in BEEF-vdW is often the lower."]}}, {"molecules_per_nm²": 3.81, "area_per_molecule_Å²": 26.2, "molecules_in_the_cell": 2, "k_points": "6×6", "energy_of_the_equation_per_molecule_eV": {"rev-vdW-DF2": -1.58, "r²SCAN+rVV10": -1.79, "optB88-vdW": -1.46, "BEEF-vdW": -0.84}, "energy_per_area_in_rev-vdW-DF2_eV_per_nm²": -6.0, "change_of_work_function_eV": {"rev-vdW-DF2": -2.07, "r²SCAN+rVV10": -2.2, "optB88-vdW": -2.03, "BEEF-vdW": -1.96}, "work_function_of_the_clean_slab_eV": {"rev-vdW-DF2": 5.29, "r²SCAN+rVV10": 5.18, "optB88-vdW": 5.25, "BEEF-vdW": 5.23}, "tilt_of_each_tail_degrees": [89, 51], "thickness_Å": 4.3, "each_molecule's_bonds_to_the_face_Å": ["C–Re 2.20, C–Re 2.21, C–Re 2.23, N–Re 2.29, C–Re 2.51, C–Re 2.57, C–Re 2.60, C–Re 2.60, C–Re 2.64, C–Re 2.67", "none"], "packings_relaxed_with_the_potential": 80, "DFT's_other_packings_above_it_eV_per_molecule": [0.17, 0.39], "doubts": ["Some of these results are doubtful; see the notes after them."], "notes_on_the_results": {"doubts": ["Not every molecule has a bond to the face, going by distances.", "A ring has leant over, and binds the metal through its own carbons, so its values are unlike an upright layer's, which in BEEF-vdW is often the lower."]}}], "between_the_densities": {"molecules_per_nm²_with_the_lowest_energy_per_molecule": {"rev-vdW-DF2": 3.81, "r²SCAN+rVV10": 3.81, "optB88-vdW": 3.81, "BEEF-vdW": 4.36}, "one_density_is_within_0.05_eV_of_the_lowest_in_every_method": true, "energy_of_each_added_molecule_eV": {"from 3.81 to 4.36 per nm²": {"rev-vdW-DF2": -1.4, "r²SCAN+rVV10": -1.5, "optB88-vdW": -1.3, "BEEF-vdW": -1.1}, "from 4.36 to 5.08 per nm²": {"rev-vdW-DF2": 0.2, "r²SCAN+rVV10": 0.1, "optB88-vdW": 0.2, "BEEF-vdW": 1.2}}, "note": "An added molecule's energy is a small difference between two layers, which magnifies their errors several times."}, "structure_of_one_layer": {"molecules_per_nm²": 4.36, "cell_Å": [[-6.879, 2.383, 0.0], [-5.503, -4.766, 0.0], [0.0, 0.0, 30.0]], "atoms_Å": ["Re -4.13 -0.79 1.00 held", "Re -2.75 -1.59 3.23 held", "Re -4.12 -0.80 5.55", "Re -2.72 -1.59 7.70", "Re -6.88 -0.79 1.00 held", "Re -5.50 -1.59 3.23 held", "Re -6.87 -0.81 5.53", "Re -5.50 -1.56 7.70", "Re -9.63 -0.79 1.00 held", "Re -8.25 -1.59 3.23 held", "Re -9.63 -0.79 5.56", "Re -8.24 -1.60 7.62", "Re -5.50 -3.18 1.00 held", "Re -11.01 -1.59 3.23 held", "Re -5.51 -3.18 5.58", "Re -11.00 -1.63 7.70", "Re -8.25 -3.18 1.00 held", "Re -6.88 -3.97 3.23 held", "Re -8.24 -3.18 5.53", "Re -6.89 -3.97 7.66", "Re -5.50 1.59 1.00 held", "Re -4.13 0.79 3.23 held", "Re -5.50 1.60 5.52", "Re -4.13 0.80 7.59", "Re -1.38 -0.79 1.00 held", "Re -6.88 0.79 3.23 held", "Re -1.39 -0.80 5.54", "Re -6.88 0.78 7.59", "N -6.61 -3.83 9.94", "C -5.37 -3.13 9.85", "C -5.38 -1.69 9.92", "C -4.09 -1.03 9.78", "C -2.84 -1.77 9.87", "C -2.91 -3.22 9.69", "C -4.17 -3.93 9.91", "H -6.48 -4.78 10.30", "H -7.35 -3.35 10.46", "H -6.20 -1.19 10.44", "H -4.06 0.03 10.08", "H -2.02 -1.39 10.48", "H -1.99 -3.78 9.95", "H -4.20 -4.92 10.37", "N -8.55 -2.97 12.19", "C -7.67 -2.03 12.75", "C -7.98 -0.66 12.73", "C -7.06 0.28 13.19", "C -5.82 -0.12 13.69", "C -5.51 -1.48 13.71", "C -6.41 -2.43 13.25", "H -8.53 -3.90 12.60", "H -9.50 -2.63 12.06", "H -8.96 -0.34 12.35", "H -7.33 1.34 13.17", "H -5.12 0.62 14.08", "H -4.54 -1.81 14.11", "H -6.15 -3.49 13.26"]}, "run_times": ["rev-vdW-DF2 relaxation of a molecule in VASP, with the learned potential PET-MAD-S choosing the steps (14 atoms): 173 s on 32 vCPUs (AMD EPYC).", "single points of a molecule in VASP, in rev-vdW-DF2, optB88-vdW, BEEF-vdW (14 atoms): 214 s on 32 vCPUs (AMD EPYC).", "single points of a molecule in VASP, in r²SCAN+rVV10 (14 atoms): 139 s on 32 vCPUs (AMD EPYC).", "search over packings with the learned potential PET-MAD-S and D3, 9 runs (52 to 60 atoms): 211 to 519 s each on 32 vCPUs (AMD EPYC, Intel Xeon).", "rev-vdW-DF2 relaxation in VASP, with the learned potential PET-MAD-S choosing the steps, 14 runs (52 to 60 atoms): 811 to 5,366 s each on 32 vCPUs (AMD EPYC, Intel Xeon).", "rev-vdW-DF2 relaxation in VASP, with the learned potential PET-MAD-S choosing the steps, 10 runs (24 to 32 atoms): 667 to 1,455 s each on 16 vCPUs (AMD EPYC, Intel Xeon).", "single points in VASP, in rev-vdW-DF2, optB88-vdW, BEEF-vdW, 4 runs (52 to 60 atoms): 2,508 to 5,084 s each on 32 vCPUs (AMD EPYC, Intel Xeon).", "single points in VASP, in r²SCAN+rVV10, 6 runs (24 to 60 atoms): 2,087 to 5,381 s each on 32 vCPUs (AMD EPYC, Intel Xeon).", "single points in VASP, in rev-vdW-DF2, with spin, 3 runs (52 to 60 atoms): 515 to 1,027 s each on 32 vCPUs (Intel Xeon).", "single points in VASP, in rev-vdW-DF2, optB88-vdW, BEEF-vdW, 4 runs (24 to 32 atoms): 2,184 to 4,278 s each on 16 vCPUs (AMD EPYC, Intel Xeon)."]}